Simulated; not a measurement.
{"formula": "RaBiO3", "space_group": "C2/m", "property": "Bader charges", "method": {"name": "r²SCAN, with Bader's analysis of the density", "program": "our DFT code", "known_error": "In our tests on over 100 crystals, our DFT code's and VASP's mean charges of an element differed by 0.01 e in the median, and by about 0.3 e at most, in perchlorates, where our DFT code's match a calculation with all the electrons."}, "notes": ["Sites are numbered by element in the order of the structure's list, and are given only where an element's atoms differ by 0.05 e or more.", "A Bader charge is not an oxidation state: in a salt it's usually smaller, and in an alloy it also counts how the atoms share the space.", "Our own script averages the atoms' charges, and gives any maximum of the density on a bond between two like atoms of a non-metal or metalloid to those atoms.", "The values leave out spin–orbit coupling.", "The remaining notes are on the crystal's structure and ground state.", "Nearly all the compounds of Ra from which the hull is built are copies of like elements' compounds, so a missing competing phase is likelier than usual."], "caution": "The crystal's structure or ground state is in some doubt; see the notes after the results.", "values": {"mean_charges_e": {"Ra": 1.63, "Bi": 2.25, "O": -1.29}, "charges_of_unlike_sites_e": {"Bi1": 2.03, "Bi2": 2.47}, "mean_basin_volumes_Å3": {"Ra": 27.0, "Bi": 14.4, "O": 14.7}}, "structure": {"cell": {"a": 10.784, "b": 6.224, "c": 6.249, "beta": 125.35}, "sites": [["Ra", "4i", 0.2497, 0, 0.7484], ["Bi", "2a", 0, 0, 0], ["Bi", "2d", 0, 0.5, 0.5], ["O", "4i", 0.2593, 0, 0.2203], ["O", "8j", 0.0203, 0.2585, 0.2801]], "relaxed_in": "r²SCAN", "starting_structure": "a guess, made by putting other elements into another crystal's structure, with its cell estimated from like compounds, by learned potentials and a fit to DFT's volumes"}, "ground_state": {"method": "r²SCAN", "program": "our DFT code", "energy_above_hull_meV_per_atom": 0, "magnetic_order": "none"}, "notes_on_the_results": {"notes": ["The remaining notes are on the crystal's structure and ground state.", "In r²SCAN, a gap as narrow as this crystal's is often half the real one, or less."]}, "run_times": {"this_property": ["Our DFT code, r²SCAN single point with Bader charges (10 atoms, 6×6×6 k-mesh): 38 s on 4 vCPUs (Intel Xeon)."]}}